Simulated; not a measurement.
{"film": "amorphous In–Sn oxide (In:Sn = 9:1)", "defect": "an oxygen vacancy", "series": "Oxygen vacancies in amorphous In–Sn oxide (In:Sn = 9:1), from site to site", "method": "Plane-wave PAW DFT in our DFT code, at the one k-point (¼, ¼, ¼) and at the film's own fixed lattice. r²SCAN found the structures, with the middle of a smooth cutoff at 330 eV in the searches and then at 540 eV. HSE06, DD-PBE0 and HISS are single points at those structures, at 510 eV. DD-PBE0 has 1/ε∞ = 0.242 of exact exchange, by the film's calculated ε∞, and HISS is a double range-separated hybrid. An even number of electrons was relaxed without spin, and then tested for a lower magnetic state in r²SCAN, but in the hybrids only at saddles with a narrow gap. \"HSE06, relaxed\" is no single point, but has each structure converged again in HSE06. At each charge DFT relaxed starting structures about the site, and for a full shell that stayed there a learned potential proposed more. The lowest form at the site was taken, which needn't be the lowest in the cell. Where hops were searched, it then settled, step by step, into any lower minimum that it reaches with its electrons kept, either over less than 0.2 eV or, if that minimum is no hop away, by a way no higher than its lowest hop. Values are for the settled form unless they say otherwise. A vacancy lies at that O site of the perfect film which is left over when all O are matched to those by the least movement, so it can move while trapped electrons stay on some of the same metals. An ionised one often settles at another site, and its main level then includes that move. Annealing, which wasn't done, would let an ionised one find lower sites and the glass close up further about it, and so raise its levels. Where no other start held two electrons, some moved metals or an O by 1 to 3 Å to make room for them, and how fast such a form arises is unknown. A hop moves an O or H by over 1.5 Å to another site, or changes what an H is bonded to. It keeps any trapped electrons at every minimum and saddle on its way, and in r²SCAN has a barrier back of at least 0.15 eV. Its barrier is r²SCAN's highest saddle over the start, with no zero-point energy or correction for images. Where it has several, those within 0.1 eV of that one were tested too, and some lower ones, as where its prefactor is large. Its rate adds the waiting time over any of them that lengthens the wait by a quarter or more in some method. An untested one may still be the slowest. A rate is along that one way, and counts no time in any minimum but the start. A hop's end may fall further. A single hop may be undone, so these aren't the activation energies of diffusion. Climbing-image nudged elastic bands (NEBs) ran towards the likeliest neighbouring minima. A saddle was sought at each hump, and any that converged was relaxed down both sides, until saddles, or NEBs with no hump, joined the two ends, or a few rounds had run. The lowest hops found are given, with each sort of end in turn. Rates are from harmonic transition-state theory with quantum modes and no thermal expansion, times Skodje and Truhlar's tunnelling factor for a parabolic barrier. A prefactor is one saddle's rate divided by exp(−barrier/kT), so it includes the zero-point energy, which the barrier leaves out. Every method's rate has r²SCAN's prefactor, in which any other mode within 15 cm⁻¹ of zero counts as 15. The modes are the whole cell's, at the lower cutoff. Structures and charges are r²SCAN's. A metal counts as bonded to O and to H within 2.65 and 2.45 Å for In and 2.6 and 2.35 Å for Sn. A bond to O is broken or made if it passes that by 0.15 Å on both sides. Coordinates are in Å from the O, the vacant site, the H or the middle of two H.", "film's_making": "The film is modelled by 6 cubic and periodic cells of 153 atoms, with no surface and no hydrogen of their own. They're fully oxidised (In at +3, Sn at +4), so no cation dopes them, and they have no carriers. A learned potential cooled each from a melt, at 30 K/ps from 1,900 to 700 K, at no pressure. Its cations began mixed at random, and cells so small can't show whether they would separate. 6 more of this film's cells were dropped for beginning to crystallise. r²SCAN relaxed the cells to zero pressure, though a cube keeps a shear stress, mostly of 1 to 2 GPa, and aged them: it put a vacancy (neutral, and +2) or a proton at each O, or a hydride beside each metal atom, relaxed, undid that and relaxed again, and kept forms that were over 0.04 eV lower with no O–O or metal–metal bond. A wider search can still find lower ones. A sputtered or ALD film isn't made so, and its structure may differ.", "known_errors": "A random sample of defects was repeated, across some tens of amorphous oxides of In or Sn with various other cations. At the same structures, 55 r²SCAN barriers differed in VASP by 0.04 eV (root mean square; 5% of their mean). Against the RPA at the same structures, 227 barriers differed by 14% of their mean in r²SCAN, 8% in HSE06, 7% in DD-PBE0 and 18% in HISS (root mean squares). On average r²SCAN's were 7% lower, and HISS's 7% higher. The following tests are of the same methods in amorphous In–Ga–Zn oxides, and not in this film. At 34 sites r²SCAN's search was repeated with twice the effort and another seed. Of their 50 lowest barriers, 37 stayed within 0.05 eV. The rest moved by a median of 24%, and three several-fold, mostly as the defect began in another form. At the full cutoff and with opposite finite differences, 12 hops' r²SCAN prefactors moved by 0.08 of a decade (root mean square; 20%), but the harmonic approximation itself wasn't tested. Converged again in cells eight times as large, in r²SCAN at the lower cutoff, 61 barriers moved by 0.10 eV (root mean square; 12% of their mean), and most where the defect rearranges the film widely. Nine more had saddles whose filled level lay over r²SCAN's conduction edge or within 0.3 eV of it, and at least four of those ionised. Even with their electrons kept at the defect, the nine fell by 25% on average (17% in HSE06 at those structures), and two by over 75%. ", "lab_check": "Nothing that this method gives for defects in this film has been checked against measurements. Against six measured amorphous oxides with Sn or Mg, HSE06's gaps were on average 31% too narrow, and HISS's and DD-PBE0's 12 and 15% off (root mean squares). What follows is of the same method in oxides of In, Ga and Zn alone. We found no measured barrier or rate that is known to be this defect's, so these values are unchecked. Models of films' anneals and transistors' drift that were built on like calculations have missed their tests against measurements.", "cell": {"atoms": "In54 Sn6 O93", "side_Å": 12.66, "film's_density_g/cm³": 6.94}, "site": "cell 3, site 68 (In5), an O that was chosen at random, apart from its cell's others", "charges": [{"charge": "+2", "start": {"vacant_O_site_in_the_perfect_film,_which_isn't_the_chosen_one": {"its_metals_(and_how_many_O_each_has)": "In at 2.06 Å (5 O), In at 2.07 Å (5 O), In at 2.07 Å (5 O)", "Bader_charge_e": -1.26, "electron's_potential_energy_over_the_mean_at_O_eV": 0.19}}, "search": "26 relaxations at neighbouring places, 44 NEBs and 41 saddles", "hops": [{"hop": "the vacancy moves", "saddles_on_the_way": 2, "film's_change": {"furthest_move": "O by 1.62 Å", "move_over_0.5_Å": "4 O and 1 In", "bonds_broken": "4 In–O", "bonds_made": "3 In–O"}, "saddle": {"its_unstable_mode_moves_most": "O", "moving_O's_metals": "In at 2.07 Å (6 O), In at 2.09 Å (5 O), In at 2.13 Å (5 O)", "atoms_within_3.5_Å_of_the_moving_O_xyz": "O 0.00 0.00 0.00; In -0.98 -0.08 -1.82; In -0.13 -1.86 0.94; In 0.85 1.32 1.45; O 1.06 -0.67 2.28; O -1.90 -1.77 -0.41; O 0.30 1.56 -2.28; O 2.21 1.81 -0.04; In 2.21 -0.88 -1.69; In -3.18 -0.42 0.61; O 1.07 -3.09 -0.36; O 0.76 -1.39 -2.99", "imaginary_wavenumber_cm⁻¹": 137}, "end": {"metals_about_the_emptied_site": "In3"}, "end_over_the_start_eV": {"r²SCAN": 0.43, "HSE06": 0.42, "DD-PBE0": 0.42, "HISS": 0.38, "HSE06, relaxed": 0.43}, "barrier_eV": {"r²SCAN": 0.69, "HSE06": 0.71, "DD-PBE0": 0.7, "HISS": 0.71, "HSE06, relaxed": 0.71}, "barrier's_range_across_methods": {"eV": 0.02, "percent_of_their_mean": 3}, "zero-point_change_eV": -0.02, "rates": {"100 °C": {"prefactor_THz": 15.0, "log10_of_the_rate_per_second": {"r²SCAN": 3.8, "HSE06": 3.6, "DD-PBE0": 3.7, "HISS": 3.5, "HSE06, relaxed": 3.5}, "range_in_decades": 0.3}, "250 °C": {"prefactor_THz": 15.0, "log10_of_the_rate_per_second": {"r²SCAN": 6.5, "HSE06": 6.4, "DD-PBE0": 6.4, "HISS": 6.3, "HSE06, relaxed": 6.3}, "range_in_decades": 0.2}, "400 °C": {"prefactor_THz": 15.0, "log10_of_the_rate_per_second": {"r²SCAN": 8.0, "HSE06": 7.9, "DD-PBE0": 7.9, "HISS": 7.8, "HSE06, relaxed": 7.8}, "range_in_decades": 0.1}}}, {"hop": "the vacancy moves", "saddles_on_the_way": 2, "at_the_highest": "a rearrangement on the way", "film's_change": {"furthest_move": "O by 2.59 Å", "move_over_0.5_Å": "6 O and 3 In", "bonds_broken": "9 In–O", "bonds_made": "9 In–O"}, "saddle": {"its_unstable_mode_moves_most": "O", "moving_O's_metals": "In at 2.03 Å (5 O), In at 2.05 Å (6 O), In at 2.07 Å (6 O)", "atoms_within_3.5_Å_of_the_moving_O_xyz": "O 0.00 0.00 0.00; In 1.75 0.09 -1.02; In -0.70 -0.85 1.73; In -1.68 1.06 -0.58; O 0.51 -2.61 0.41; O -1.66 1.47 1.68; O 0.64 -0.54 -2.66; O -2.62 -0.83 0.73; O -0.43 2.67 -1.15; In 0.32 -2.36 -1.74; O 2.89 -0.12 0.92; O 0.52 0.26 3.09; O -2.05 0.38 -2.58; O 1.46 2.88 0.99; In 0.09 2.32 2.48; O 2.61 -1.87 -1.22", "imaginary_wavenumber_cm⁻¹": 45}, "end": {"metals_about_the_emptied_site": "In3"}, "end_over_the_start_eV": {"r²SCAN": 0.86, "HSE06": 0.81, "DD-PBE0": 0.82, "HISS": 0.74}, "barrier_eV": {"r²SCAN": 1.22, "HSE06": 1.15, "DD-PBE0": 1.16, "HISS": 1.11, "HSE06, relaxed": 1.15}, "barrier's_range_across_methods": {"eV": 0.11, "percent_of_their_mean": 10}, "zero-point_change_eV": 0.01, "other_saddles_that_slow_it": [{"over_r²SCAN's_highest_eV": {"r²SCAN": -0.05, "HSE06": -0.04, "DD-PBE0": -0.04, "HISS": 0.01}, "imaginary_wavenumber_cm⁻¹": 59, "zero-point_change_eV": 0.01, "prefactor_THz": {"100 °C": 1.6, "250 °C": 1.8, "400 °C": 1.8}}], "rates": {"100 °C": {"prefactor_THz": 7.5, "log10_of_the_rate_per_second": {"r²SCAN": -3.9, "HSE06": -3.1, "DD-PBE0": -3.2, "HISS": -2.9, "HSE06, relaxed": -3.0}, "range_in_decades": 1.0}, "250 °C": {"prefactor_THz": 8.4, "log10_of_the_rate_per_second": {"r²SCAN": 0.8, "HSE06": 1.3, "DD-PBE0": 1.3, "HISS": 1.4, "HSE06, relaxed": 1.4}, "range_in_decades": 0.7}, "400 °C": {"prefactor_THz": 8.8, "log10_of_the_rate_per_second": {"r²SCAN": 3.3, "HSE06": 3.7, "DD-PBE0": 3.7, "HISS": 3.8, "HSE06, relaxed": 3.8}, "range_in_decades": 0.5}}, "notes": ["At the end, relaxing in HSE06 led to another structure, with a move of 0.7 Å, so that has no value.", "Its rates count the other saddle given too, while the barrier and the prefactor beside them are those of r²SCAN's highest alone. A height over it is from single points at both saddles, as the search left them, with spin tested only at a narrow gap. Relaxed HSE06 takes HSE06's."]}, {"hop": "the vacancy moves", "saddles_on_the_way": 1, "film's_change": {"furthest_move": "O by 2.72 Å", "move_over_0.5_Å": "4 O and 3 In", "bonds_broken": "6 In–O", "bonds_made": "7 In–O"}, "saddle": {"its_unstable_mode_moves_most": "O", "moving_O's_metals": "In at 2.07 Å (5 O), In at 2.10 Å (5 O), In at 2.57 Å (6 O)", "atoms_within_3.5_Å_of_the_moving_O_xyz": "O 0.00 0.00 0.00; In 1.14 -0.35 -1.70; In 0.30 -1.34 1.59; In -2.21 1.18 -0.58; O -1.06 2.48 0.62; O 1.22 1.92 -1.58; O -1.24 -2.48 0.59; O -1.28 -0.29 2.56; In 1.24 2.74 0.42; O 0.90 -2.50 -1.72; O -3.22 -0.58 0.13; O -1.66 1.15 -2.59; In -1.00 1.78 2.64; In -2.33 -2.06 -1.23; O 3.11 -0.57 -1.31", "imaginary_wavenumber_cm⁻¹": 74}, "end": {"metals_about_the_emptied_site": "In3"}, "end_over_the_start_eV": {"r²SCAN": 0.83, "HSE06": 0.76, "DD-PBE0": 0.77, "HISS": 0.65, "HSE06, relaxed": 0.77}, "barrier_eV": {"r²SCAN": 1.24, "HSE06": 1.25, "DD-PBE0": 1.25, "HISS": 1.29, "HSE06, relaxed": 1.26}, "barrier's_range_across_methods": {"eV": 0.05, "percent_of_their_mean": 4}, "zero-point_change_eV": 0.0, "rates": {"100 °C": {"prefactor_THz": 1.6, "log10_of_the_rate_per_second": {"r²SCAN": -4.6, "HSE06": -4.7, "DD-PBE0": -4.7, "HISS": -5.2, "HSE06, relaxed": -4.8}, "range_in_decades": 0.6}, "250 °C": {"prefactor_THz": 1.7, "log10_of_the_rate_per_second": {"r²SCAN": 0.3, "HSE06": 0.2, "DD-PBE0": 0.2, "HISS": -0.2, "HSE06, relaxed": 0.1}, "range_in_decades": 0.5}, "400 °C": {"prefactor_THz": 1.7, "log10_of_the_rate_per_second": {"r²SCAN": 2.9, "HSE06": 2.9, "DD-PBE0": 2.9, "HISS": 2.6, "HSE06, relaxed": 2.8}, "range_in_decades": 0.4}}}]}, {"charge": "0", "start": {"vacant_O_site_in_the_perfect_film": {"its_metals_(and_how_many_O_each_has)": "In at 2.20 Å (6 O), In at 2.24 Å (6 O), In at 2.27 Å (5 O), In at 2.44 Å (6 O), In at 2.47 Å (6 O)", "Bader_charge_e": -1.31, "electron's_potential_energy_over_the_mean_at_O_eV": -0.12}, "trapped_electrons": {"of_the_highest_filled_level": "In with 4 O has 16% (and gains 0.55 e), In with 5 O has 8% (and gains 0.28 e)", "closest_of_those_metals": "In–In at 3.02 Å, against 3.26 in the perfect film"}}, "search": "13 relaxations at neighbouring places, 10 NEBs and 9 saddles", "ionising": "It can give electrons to the conduction band. In r²SCAN the lowest such way found has its top 0.00 eV over the start. That is only an upper bound, and has no rate, since the band lies well over its true edge at this k-point.", "hops": "None with a converged saddle and its electrons trapped all the way was found within about 3.5 eV, which doesn't show that there is none.", "notes": ["The search went on past any minimum in which its electrons stayed on the same two metals, or in the same lone pair of a Sn, Sb or Ge, and counted that as its own site."]}], "note_on_the_runs": "A run of rough relaxations has up to four, with the time of all and the steps of the longest.", "run_times": ["rough r²SCAN relaxations of a search, in our DFT code, 14 runs (152 atoms): 45 to 908 s each on 4 vCPUs (AMD EPYC, Intel Xeon).", "rough r²SCAN bands, with their saddles and descents, in our DFT code, 54 runs (152 atoms): 209 to 2,847 s each on 4 vCPUs (AMD EPYC, Intel Xeon).", "r²SCAN saddle search and single point, in our DFT code, 3 runs (152 atoms): 230 to 396 s each on 8 vCPUs (AMD EPYC, Intel Xeon).", "single points in HSE06, DD-PBE0, HISS, with the search for lower states, in our DFT code, 6 runs (152 atoms): 35 to 65 s each on one H100.", "HSE06 saddle search and single point, in our DFT code, 3 runs (152 atoms): 28 to 47 s each on one H100.", "r²SCAN relaxation and single point, in our DFT code, 4 runs (152 atoms): 318 to 539 s each on 8 vCPUs (Intel Xeon).", "HSE06 relaxation and single point, in our DFT code, 3 runs (152 atoms): 22 to 42 s each on one H100.", "the whole cell's rough r²SCAN force constants, by finite differences, in our DFT code, 5 runs (152 atoms): 143 to 247 s each on one H100.", "single points in r²SCAN, HSE06, DD-PBE0, HISS, with the search for lower states, in our DFT code, 2 runs (152 atoms): 37 to 38 s each on one H100."]}